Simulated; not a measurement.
{"series": "Reactions with N2H4 in the gas: protolysis, by its H–NH2NH, at a precursor's I", "what_changes": "the precursor, which may be a fragment of one or the product of its earlier exchanges, and may never have been made", "about": "These values are gathered from the members' own records, and the series may have further members that aren't given here. A pair of members is compared in the methods that have both. The methods disagree on it if two put it in opposite orders, each by more than any stated margin, and it's otherwise too close to tell if one is within that margin. Signs are counted likewise. A percentage is null where the mean size is within the margin. Agreement between methods doesn't show that they're right.", "quantities": [{"quantity": "the reaction's enthalpy at 298 K, in kJ/mol", "methods_and_checks": ["Single points in def2-TZVPD in PySCF, on ωB97X-D3(BJ) structures (or in a few cases ωB97X-V's) that the learned potential OrbMol-v2 proposed, with harmonic thermal terms. Each is one reaction of free molecules in the gas, which was listed by rule, and the pair may react faster in another way. Against measurements on small molecules, ωB97M-V missed three of our five marks. Its reaction enthalpies are off by 7 kJ/mol on average (8%) in 27 cases with no transition metal, which passed, and by 20 (24%) in 14 with one, which missed. Its 16 rates of abstraction are off threefold on average, which passed. Its 12 other rates are off twentyfold, and their changes between like cases by 106%, which missed. The worst are its only two of transition metals: Ti(NMe2)4 with NH3 is ten million times too slow, for no known reason, and Fe(CO)4 with H2, which changes spin, 20,000 times too fast. Its 20 activation energies are off by 7 kJ/mol (42%), which missed. In that order CCSD(T), which lacks that Ti case, is off by 6%, 16%, elevenfold, eightfold and 21%. Four more cases have no calculated rate. Nearly all the rates are of silanes and germanes, and none is of Mo, W, Ru, Rh or Ir, nor of an exchange between centres, a silylation, an addition to an oxo or a transfer of O."], "members": [{"member": "CuI + N2H4 → Cu(NH2NH) + HI", "note": "Its own record has doubts.", "ωB97M-V": 189.1, "PW6B95-D3(BJ)": 185.9, "PBE0-D3(BJ)": 184.4, "r²SCAN-D4": 157.4}, {"member": "HfI4 + N2H4 → Hf(NH2NH)I3 + HI", "ωB97M-V": -8.7, "PW6B95-D3(BJ)": 4.5, "PBE0-D3(BJ)": 4.3, "r²SCAN-D4": -1.5}, {"member": "MoI4 + N2H4 → Mo(NH2NH)I3 + HI (MoI4 as a triplet) (Mo(NH2NH)I3 as a triplet)", "ωB97M-V": -12.4, "PW6B95-D3(BJ)": 8.3, "PBE0-D3(BJ)": 3.9, "r²SCAN-D4": 3.1}, {"member": "MoO2I2 + N2H4 → MoO2(NH2NH)I + HI", "ωB97M-V": 7.7, "PW6B95-D3(BJ)": 19.1, "PBE0-D3(BJ)": 17.8, "r²SCAN-D4": 14.5}, {"member": "NbI5 + N2H4 → Nb(NH2NH)I4 + HI", "note": "Its own record has doubts.", "ωB97M-V": -67.7, "PW6B95-D3(BJ)": -43.1, "PBE0-D3(BJ)": -46.6, "r²SCAN-D4": -48.5}, {"member": "SiH2I2 + N2H4 → SiH2INHNH2 + HI", "ωB97M-V": 8.5, "PW6B95-D3(BJ)": 14.6, "PBE0-D3(BJ)": 16.8, "r²SCAN-D4": 10.3}, {"member": "TaI5 + N2H4 → Ta(NH2NH)I4 + HI", "note": "Its own record has doubts.", "ωB97M-V": -61.1, "PW6B95-D3(BJ)": -40.8, "PBE0-D3(BJ)": -42.7, "r²SCAN-D4": -46.1}, {"member": "TiI4 + N2H4 → Ti(NH2NH)I3 + HI", "note": "Its own record has doubts.", "ωB97M-V": -22.4, "PBE0-D3(BJ)": -7.9, "r²SCAN-D4": -7.5}], "agreement": {"margin": 4.0, "all methods": {"on_each_member's_sign": {"agree": 6, "disagree": 2}, "on_each_pair's_order": {"agree": 25, "disagree": 0, "too_close_to_tell": 3}}, "PBE0-D3(BJ) against ωB97M-V": {"on_each_member's_sign": {"agree": 6, "disagree": 1, "too_close_to_tell": 1}, "on_each_pair's_order": {"agree": 25, "disagree": 0, "too_close_to_tell": 3}, "mean_difference": 12.1, "mean_absolute_difference_as_percent_of_the_mean_size": 28.2, "mean_absolute_difference_in_changes_between_members_as_percent_of_their_mean_size": 11.2}, "r²SCAN-D4 against ωB97M-V": {"on_each_member's_sign": {"agree": 6, "disagree": 0, "too_close_to_tell": 2}, "on_each_pair's_order": {"agree": 25, "disagree": 0, "too_close_to_tell": 3}, "mean_difference": 6.09, "mean_absolute_difference_as_percent_of_the_mean_size": 29.7, "mean_absolute_difference_in_changes_between_members_as_percent_of_their_mean_size": 20.4}, "PW6B95-D3(BJ) against ωB97M-V": {"on_each_member's_sign": {"agree": 5, "disagree": 2}, "on_each_pair's_order": {"agree": 18, "disagree": 0, "too_close_to_tell": 3}, "mean_difference": 13.3, "mean_absolute_difference_as_percent_of_the_mean_size": 28.0, "mean_absolute_difference_in_changes_between_members_as_percent_of_their_mean_size": 13.1}}}, {"quantity": "the enthalpy of the fastest path's highest saddle over the free reactants at 298 K, in kJ/mol", "methods_and_checks": ["Single points in def2-TZVPD in PySCF, on ωB97X-D3(BJ) structures (or in a few cases ωB97X-V's) that the learned potential OrbMol-v2 proposed, with harmonic thermal terms. Each is one reaction of free molecules in the gas, which was listed by rule, and the pair may react faster in another way. Against measurements on small molecules, ωB97M-V missed three of our five marks. Its reaction enthalpies are off by 7 kJ/mol on average (8%) in 27 cases with no transition metal, which passed, and by 20 (24%) in 14 with one, which missed. Its 16 rates of abstraction are off threefold on average, which passed. Its 12 other rates are off twentyfold, and their changes between like cases by 106%, which missed. The worst are its only two of transition metals: Ti(NMe2)4 with NH3 is ten million times too slow, for no known reason, and Fe(CO)4 with H2, which changes spin, 20,000 times too fast. Its 20 activation energies are off by 7 kJ/mol (42%), which missed. In that order CCSD(T), which lacks that Ti case, is off by 6%, 16%, elevenfold, eightfold and 21%. Four more cases have no calculated rate. Nearly all the rates are of silanes and germanes, and none is of Mo, W, Ru, Rh or Ir, nor of an exchange between centres, a silylation, an addition to an oxo or a transfer of O."], "members": [{"member": "HfI4 + N2H4 → Hf(NH2NH)I3 + HI", "ωB97M-V": -10.1, "PW6B95-D3(BJ)": -4.0, "PBE0-D3(BJ)": -17.7, "r²SCAN-D4": -24.7}, {"member": "MoI4 + N2H4 → Mo(NH2NH)I3 + HI (MoI4 as a triplet) (Mo(NH2NH)I3 as a triplet)", "ωB97M-V": -12.7, "PW6B95-D3(BJ)": -3.1, "PBE0-D3(BJ)": -21.3, "r²SCAN-D4": -23.3}, {"member": "MoO2I2 + N2H4 → MoO2(NH2NH)I + HI", "ωB97M-V": -2.7, "PW6B95-D3(BJ)": 5.4, "PBE0-D3(BJ)": -11.6, "r²SCAN-D4": -12.9}, {"member": "NbI5 + N2H4 → Nb(NH2NH)I4 + HI", "note": "Its own record has doubts.", "ωB97M-V": -52.9, "PW6B95-D3(BJ)": -40.7, "PBE0-D3(BJ)": -54.1, "r²SCAN-D4": -55.4}, {"member": "SiH2I2 + N2H4 → SiH2INHNH2 + HI", "ωB97M-V": 4.7, "PW6B95-D3(BJ)": 12.7, "PBE0-D3(BJ)": -0.5, "r²SCAN-D4": -5.5}, {"member": "TaI5 + N2H4 → Ta(NH2NH)I4 + HI", "note": "Its own record has doubts.", "ωB97M-V": -50.2, "PW6B95-D3(BJ)": -44.8, "PBE0-D3(BJ)": -51.6, "r²SCAN-D4": -48.5}, {"member": "TiI4 + N2H4 → Ti(NH2NH)I3 + HI", "note": "Its own record has doubts.", "ωB97M-V": -22.1, "PBE0-D3(BJ)": -31.0, "r²SCAN-D4": -33.4}], "agreement": {"margin": 4.0, "all methods": {"on_each_member's_sign": {"agree": 3, "disagree": 2, "too_close_to_tell": 2}, "on_each_pair's_order": {"agree": 19, "disagree": 1, "too_close_to_tell": 1}}, "PBE0-D3(BJ) against ωB97M-V": {"on_each_member's_sign": {"agree": 5, "disagree": 0, "too_close_to_tell": 2}, "on_each_pair's_order": {"agree": 19, "disagree": 0, "too_close_to_tell": 2}, "mean_difference": -5.97, "mean_absolute_difference_as_percent_of_the_mean_size": 26.9, "mean_absolute_difference_in_changes_between_members_as_percent_of_their_mean_size": 14.8}, "r²SCAN-D4 against ωB97M-V": {"on_each_member's_sign": {"agree": 5, "disagree": 1, "too_close_to_tell": 1}, "on_each_pair's_order": {"agree": 19, "disagree": 0, "too_close_to_tell": 2}, "mean_difference": -8.24, "mean_absolute_difference_as_percent_of_the_mean_size": 39.3, "mean_absolute_difference_in_changes_between_members_as_percent_of_their_mean_size": 23.9}, "PW6B95-D3(BJ) against ωB97M-V": {"on_each_member's_sign": {"agree": 3, "disagree": 0, "too_close_to_tell": 3}, "on_each_pair's_order": {"agree": 13, "disagree": 0, "too_close_to_tell": 2}, "mean_difference": 8.23, "mean_absolute_difference_as_percent_of_the_mean_size": 37.1, "mean_absolute_difference_in_changes_between_members_as_percent_of_their_mean_size": 10.3}}}]}